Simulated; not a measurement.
{"formula": "YMg5Ni2", "space_group": "Immm", "property": "orbital make-up of the electronic states", "method": {"name": "r²SCAN, with Löwdin's projections of the states", "program": "our DFT code", "known_error": "In our tests on 61 crystals, our DFT code and VASP agreed within 0.05 eV on a centre and 1 point on a share nine times in ten, but another choice of orbitals often changes a share by 10 to 60% of itself, and typically moves a centre by 0.1 eV, or by 0.3 for an early metal's d and 0.7 for a metal's p."}, "notes": ["Our DFT code projects the states on free atoms' orbitals, made orthogonal by Löwdin's method, and our own script averages over energy, so counts and shares are approximate.", "A shell's centre is the mean energy of the middle 80% of its filled states, over all its element's atoms, and its marks are the means around their 10% and 90% points. Its count includes its share of the bonds, so a formally empty shell has one too.", "Energies are from the Fermi level, and states are counted down to −12 eV, or −17 for Y 4d. A shell may have gaps between its marks, so its centre is a mean and needn't be a level. Weight in a distant band can pull a mark far out, and the centre too.", "Densities of states are of both spins, and are converged to about 5%, except beside narrow peaks and in dips. Those at the Fermi level are averaged over about 0.1 eV, so beside a steep edge they take in its tail.", "The d shell of Y is wide enough to take in part of the neighbours' states, so its weight in the filled states and at the Fermi level can be too high."], "caution": "Some of these results are doubtful; see the notes after them.", "structure": {"cell": {"a": 4.093, "b": 8.083, "c": 9.535}, "sites": [["Y", "2a", 0, 0, 0], ["Mg", "2d", 0.5, 0, 0.5], ["Mg", "8l", 0, 0.1846, 0.3358], ["Ni", "4j", 0.5, 0, 0.2252]], "relaxed_in": "r²SCAN", "starting_structure": "a guess, made by putting other elements into a known structure and scaling its cell"}, "values": {"filled_shells": {"Y 4d": {"electrons_per_atom": 2.3, "centre_eV": -1.71, "lower_mark_eV": -3.7, "upper_mark_eV": -0.3}, "Ni 3d": {"electrons_per_atom": 9.1, "centre_eV": -1.59, "lower_mark_eV": -2.2, "upper_mark_eV": -1.0}}, "states_at_the_fermi_level_per_eV_per_atom": 0.54, "mean_states_per_eV_per_atom_in_ranges_from_the_fermi_level": {"−1.5 to 0 eV": 0.93, "−0.3 to 0 eV": 0.55, "0 to 0.3 eV": 0.55, "0 to 1.5 eV": 0.5}, "shares_at_the_fermi_level_percent": {"Ni 3d": 23, "Y 4d": 22, "the rest": 55}, "states_at_the_fermi_level_per_eV_per_atom_of_its_element": {"Y 4d": 0.97, "Ni 3d": 0.5}}, "ground_state": {"method": "r²SCAN", "program": "our DFT code", "energy_above_hull_meV_per_atom": 68, "magnetic_order": "none"}, "notes_on_the_results": {"notes": ["Within 1.5 eV of the Fermi level the density of states, per eV and atom and averaged over about 0.1 eV, is highest (3.52) at the lower end of that range. Within 1.5 eV of the Fermi level it is lowest (0.40) at the upper end of that range.", "The rest of the states lies in shells that aren't named, such as most elements' outer s, or in no orbital, as between the atoms. At the Fermi level it is so large that the named shells are a poor description. Most metals' empty p shells aren't projected on, so their neighbours' counts and shares take in part of that weight."]}, "run_times": {"this_property": ["Our DFT code, r²SCAN single point with density of states (8 atoms, 10×10×10 k-mesh, 18×18×18 k-mesh for the density of states): 43 s on 16 vCPUs (AMD EPYC)."]}}